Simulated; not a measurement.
{"property": "segregation of a dopant, solute or vacancy to a planar fault", "host": "InAs", "host_structure": "zinc-blende", "fault": "intrinsic stacking fault on (1 1 1)", "guest": "Sn on a site of As, at a charge of −1", "series": ["Guests on sites of As at the intrinsic stacking fault on (1 1 1) in zinc-blende InAs"], "definition": "A segregation energy is that of the cell with the guest at a site, less that with it at the reference, 13.7 Å from the fault's middle. A negative one means that the fault binds the guest. The cell has a uniform background of opposite charge, and no free carriers. The record is for this charge alone, which needn't be the stable one. The fault is polar: in r²SCAN an electron's potential energy steps by +0.029 eV across it, as the height rises towards the cation face. So a negative guest lies 0.029 eV higher anywhere above the fault, until free carriers screen the step. Its energies are shifted to count from the crystal on the other side, with the repeated cell's own field taken out. Every method takes r²SCAN's step, so they agree more than they otherwise would. ", "method": "r²SCAN in VASP 6.6.1, with plane waves and PAW, in a fixed periodic cell of 192 sites, in which the faults lie 28 Å apart and the guest 15.0 Å from its images. The learned potential PET-MAD, which knows no charge, relaxed 20 starts, with the guest or its neighbours pushed off each site. r²SCAN relaxed every atom, from each ideal site, shaken and without symmetry. It took the PAW files As, In and Sn_d, and our own optimiser moved the atoms. Any Bader charges are critic2's, on VASP's grid, and any moments are within the PAW spheres. The plane waves had a cutoff of 350 eV, with Gaussian smearing of 0.01 eV, and energies are taken to zero width. The k-mesh was 2×2×1, shifted off Γ. Each final structure was run with and without spin, unless it had closed shells and a gap of over 0.4 eV, and the lower state kept. HSE06 and PBEsol repeated the main sites as single points on r²SCAN's structures, at 350 and 350 eV. The structures were scaled by 0.999 for PBEsol, which brings the pure host to that functional's own volume. HSE06 began from r²SCAN's spin, at the one k-point (¼, ¼, ¼) and with a coarser grid for the orbitals, and its energies add r²SCAN's change from those to its own mesh and grid. There is no spin–orbit coupling, and no vibration or temperature. Neighbours are listed out to 3.24 Å, or to 1.22 times the nearest one's distance if that is more. The clean fault's and the perfect crystal's values are from smaller cells, with their own meshes and cutoffs. VASP's warning BRMIX is harmless where it comes from starting a charged cell with neutral atoms' densities.", "known_errors": "No segregation energy has been checked against a measurement. Wider or longer cells moved ten guests' energies by 0.003 eV (3%) on average, and at most by 0.019. A search with about three times the starts, and harder shakes, changed one of 32 cases drawn at random by over 0.01 eV: an interstitial H, by 0.08. None of those guests had a lone pair. Any checks and tests that are quoted were made in another program, our DFT code, on like cells. On 33 cases in semiconductors, the two programs' segregation energies differed on average by 0.005 eV (2%) in r²SCAN and 0.004 (2%) in HSE06, and at most by 0.04 of 1.5 eV.", "segregation_energy_on_the_site_nearest_the_fault's_middle_eV": {"r2SCAN": 0.018, "HSE06": 0.019, "PBEsol": 0.019}, "agreement": "The methods agree on the sign. They span 0.001, or 5% of their mean size.", "lowest_site_near_the_fault": {"height_ang": -3.99, "segregation_energy_eV": {"r2SCAN": 0.007, "HSE06": 0.005, "PBEsol": 0.008}}, "sites": [{"height_ang": -0.44, "segregation_energy_eV": {"r2SCAN": 0.018, "HSE06": 0.019, "PBEsol": 0.019}, "r2SCAN": {"without_the_guest": {"stacking": "hexagonal", "neighbours_ang": "3 In at 2.656, 1 In at 2.663"}, "neighbours_ang": "3 In at 2.724, 1 In at 2.730", "move_off_the_site_ang": 0.01, "bader_charge_e": -0.2, "gap_on_a_mesh_that_misses_the_band_edges_eV": 1.0}}, {"height_ang": 3.11, "segregation_energy_eV": {"r2SCAN": 0.027, "HSE06": 0.029, "PBEsol": 0.028}, "r2SCAN": {"without_the_guest": {"stacking": "hexagonal", "neighbours_ang": "3 In at 2.654, 1 In at 2.662"}, "neighbours_ang": "3 In at 2.721, 1 In at 2.731", "move_off_the_site_ang": 0.0, "bader_charge_e": -0.2, "gap_on_a_mesh_that_misses_the_band_edges_eV": 1.01}}, {"height_ang": -3.99, "segregation_energy_eV": {"r2SCAN": 0.007, "HSE06": 0.005, "PBEsol": 0.008}, "r2SCAN": {"without_the_guest": {"stacking": "cubic", "neighbours_ang": "4 In at 2.656"}, "neighbours_ang": "4 In at 2.723", "move_off_the_site_ang": 0.01, "bader_charge_e": -0.2, "gap_on_a_mesh_that_misses_the_band_edges_eV": 1.04}}, {"height_ang": -11.07, "segregation_energy_eV": {"r2SCAN": 0.0}, "r2SCAN": {"without_the_guest": {"stacking": "cubic", "neighbours_ang": "4 In at 2.654"}, "neighbours_ang": "4 In at 2.721", "move_off_the_site_ang": 0.0, "bader_charge_e": -0.2, "gap_on_a_mesh_that_misses_the_band_edges_eV": 1.1}}, {"height_ang": 13.72, "role": "the reference", "stands_at_eV": 0.028, "r2SCAN": {"without_the_guest": {"stacking": "cubic", "neighbours_ang": "4 In at 2.654"}, "neighbours_ang": "4 In at 2.722", "move_off_the_site_ang": 0.0, "bader_charge_e": -0.2, "gap_on_a_mesh_that_misses_the_band_edges_eV": 1.09}}], "clean_fault_r2SCAN": {"energy_mJ_per_m2": 27.8, "expansion_along_the_normal_ang": 0.015, "volume_for_each_site_ang3": 28.82}, "perfect_crystal_r2SCAN": {"space_group": "F-43m (216)", "unstrained_cell_to_which_the_indices_refer": {"a_ang": 6.131, "b_ang": 6.131, "c_ang": 6.131, "alpha": 90.0, "beta": 90.0, "gamma": 90.0}, "bulk_modulus_at_fixed_shape_and_sites_GPa": 59, "unstrained_gap_on_its_own_denser_mesh_eV": 0.04}, "structures_r2SCAN": {"about": "The atoms are those nearest the guest, in Å from it, with z along the fault's normal.", "cell_ang": [[13.006, -7.509, 0.0], [0.0, 15.018, 0.0], [0.0, 0.0, 28.333]], "at_a_height_of_-0.44_ang": ["Sn 0.000 0.000 0.000", "In 2.222 1.282 0.915", "In 0.000 -2.566 0.915", "In -2.222 1.281 0.916", "In 0.002 0.000 -2.730", "As -2.203 3.784 0.011", "As -4.380 0.018 0.011", "As -2.174 -3.803 0.011", "As 2.176 -3.802 0.011", "As 2.208 3.785 0.012", "As 4.383 0.018 0.012", "In 0.003 0.001 4.392", "As 0.002 -2.536 3.588", "As -2.179 1.259 -3.601", "As -2.194 1.269 3.588", "As 2.183 1.258 -3.601", "As 0.002 -2.519 -3.601", "As 2.199 1.269 3.588"], "at_the_reference": ["Sn 0.000 0.000 0.000", "In -2.222 -1.283 0.904", "In 0.002 2.566 0.905", "In 2.223 -1.281 0.905", "In -0.001 0.000 -2.724", "As 2.201 -3.784 0.006", "As -2.177 3.798 0.007", "As -2.201 -3.786 0.007", "As -4.379 -0.012 0.007", "As 2.178 3.800 0.006", "As 4.380 -0.013 0.006", "As 2.182 1.260 -3.587", "As -0.001 2.542 3.572", "As 0.000 -2.520 -3.588", "As -2.203 -1.272 3.571", "As 2.202 -1.272 3.572", "As -2.182 1.260 -3.588"]}, "run_times": ["r²SCAN relaxation of the perfect crystal, in VASP (2 atoms): 139 s on 16 vCPUs (AMD EPYC).", "r²SCAN relaxation of a fault, with single points of it and of the perfect crystal, in VASP, 2 runs (16 to 28 atoms): 176 to 426 s each on 32 vCPUs (AMD EPYC).", "a search of a guest's sites and forms on the learned potential PET-MAD (192 atoms): 88 s on 16 vCPUs (AMD EPYC).", "r²SCAN runs of the wide cell without a guest, in VASP, 2 runs (192 atoms): 733 to 2,440 s each on 32 vCPUs (AMD EPYC).", "r²SCAN relaxation and single point of a guest at one site, in VASP, 5 runs (192 atoms): 1,443 to 2,404 s each on 32 vCPUs (AMD EPYC).", "HSE06 single points on r²SCAN's structures, in VASP, 4 runs (192 atoms): 2,148 to 4,098 s each on 32 vCPUs (AMD EPYC, Intel Xeon).", "PBEsol search for the perfect crystal's volume, in VASP (2 atoms): 15 s on 16 vCPUs (AMD EPYC).", "PBEsol single points on r²SCAN's structures, in VASP, 4 runs (192 atoms): 316 to 464 s each on 32 vCPUs (AMD EPYC)."]}